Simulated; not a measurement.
{"property": "segregation of a dopant, solute or vacancy to a planar fault", "host": "Pt", "host_structure": "fcc", "fault": "top of the slip by 1/6[1 1 -2] on (1 1 1)", "guest": "In on a site of Pt", "series": ["Guests on sites of Pt at the top of the slip by 1/6[1 1 -2] on (1 1 1) in fcc Pt"], "definition": "A segregation energy is that of the cell with the guest at a site, less that with it at the reference, 10.3 Å from the fault's middle. A negative one means that the fault binds the guest. The crystal has slipped by 0.88 of the vector, where its energy is highest, so a negative one lowers the barrier to slip.", "method": "r²SCAN, with plane waves and PAW, in a fixed periodic cell of 120 sites, in which the faults lie 23 Å apart and the guest 9.7 Å from its images. The learned potential PET-MAD, which knows no charge, relaxed 15 starts, with the guest or its neighbours pushed off each site. r²SCAN relaxed every atom, from each ideal site, keeping each start's symmetry, with each atomic plane's centre held sideways. The plane waves faded out smoothly about a cutoff of 570 eV, with Gaussian smearing of 0.2 eV, and energies are taken to zero width. It was relaxed on 4×4×1 k-points, and its energy is on 7×7×2. The DFT code's search for lower electronic states ran on each final structure, on the coarser mesh, and included magnetic ones. PBEsol and RPBE repeated the main sites as single points on r²SCAN's structures, at 330 and 330 eV. The structures were scaled by 0.994 for PBEsol and 1.013 for RPBE, which brings the pure host to that functional's own volume. There is no spin–orbit coupling, and no vibration or temperature. Neighbours are listed out to 3.40 Å, or to 1.22 times the nearest one's distance if that is more.", "known_errors": "These segregation energies haven't been checked against measurements. Wider or longer cells, or denser k-meshes, moved the energies of ten substitutional solutes in nonmagnetic elemental metals by 0.005 eV (5%) on average, and at most by 0.02. Larger cells weren't tried in compounds. A search with three times the starts and no symmetry changed one of 13 cases drawn at random, none of them an interstitial, by over 0.01 eV. That was Ni in TiN, by 0.06, which can leave its site in several directions. A metal's expansion is an estimate, corrected by the finer mesh's stress and a guessed stiffness, and can differ by 0.05 Å from its relaxed structure's.", "segregation_energy_on_the_site_nearest_the_fault's_middle_eV": {"r2SCAN": -0.118, "PBEsol": -0.129, "RPBE": -0.12}, "agreement": "The methods agree on the sign. They span 0.011, or 9% of their mean size.", "sites": [{"height_ang": -1.17, "segregation_energy_eV": {"r2SCAN": -0.118, "PBEsol": -0.129, "RPBE": -0.12}, "r2SCAN": {"without_the_guest": {"neighbours_ang": "8 Pt at 2.787, 3 Pt at 2.806, 1 Pt at 2.950", "bader_charge_e": -0.01}, "neighbours_ang": "3 Pt at 2.789, 1 Pt at 2.793, 2 Pt at 2.800, 2 Pt at 2.820, 1 Pt at 2.834, 2 Pt at 2.841, 1 Pt at 2.920", "move_off_the_site_ang": 0.05, "bader_charge_e": 1.15, "segregation_on_the_coarser_mesh_eV": -0.109}}, {"height_ang": -3.47, "segregation_energy_eV": {"r2SCAN": -0.093, "PBEsol": -0.089, "RPBE": -0.083}, "r2SCAN": {"without_the_guest": {"neighbours_ang": "3 Pt at 2.782, 6 Pt at 2.787, 3 Pt at 2.806", "bader_charge_e": 0.01}, "neighbours_ang": "2 Pt at 2.790, 6 Pt at 2.798, 1 Pt at 2.805, 3 Pt at 2.825", "move_off_the_site_ang": 0.05, "bader_charge_e": 1.17, "segregation_on_the_coarser_mesh_eV": -0.085}}, {"height_ang": -5.74, "segregation_energy_eV": {"r2SCAN": -0.008}, "r2SCAN": {"without_the_guest": {"neighbours_ang": "6 Pt at 2.784, 6 Pt at 2.787", "bader_charge_e": 0.0}, "neighbours_ang": "8 Pt at 2.793, 4 Pt at 2.797", "move_off_the_site_ang": 0.0, "bader_charge_e": 1.17, "segregation_on_the_coarser_mesh_eV": -0.007}}, {"height_ang": -8.01, "segregation_energy_eV": {"r2SCAN": 0.003}, "r2SCAN": {"without_the_guest": {"neighbours_ang": "12 Pt at 2.786", "bader_charge_e": 0.0}, "neighbours_ang": "9 Pt at 2.795, 3 Pt at 2.800", "move_off_the_site_ang": 0.01, "bader_charge_e": 1.17, "segregation_on_the_coarser_mesh_eV": -0.001}}, {"height_ang": -10.29, "role": "the reference", "stands_at_eV": 0.0, "r2SCAN": {"without_the_guest": {"neighbours_ang": "12 Pt at 2.787", "bader_charge_e": 0.0}, "neighbours_ang": "7 Pt at 2.796, 5 Pt at 2.801", "move_off_the_site_ang": 0.0, "bader_charge_e": 1.17}}], "change_in_the_fault's_energy_for_each_percent_of_those_sites_mJ_per_m2": {"about": "It's an estimate for dilute guests spread at random, with no segregation. One part sums the energies on the 6 atomic planes of Pt nearest the fault, and is uncertain by about 0.7, from the reference alone. The other is from the fault's own stress, as each per cent changes the lattice by +0.074%, taken as alike along all axes.", "r2SCAN": -7.2, "its_parts": {"from_the_sites": -10.4, "from_the_lattice": 3.2}}, "relaxation_volume_at_the_reference_from_the_cell's_pressure_r2SCAN_ang3": 3.4, "clean_fault_r2SCAN": {"energy_mJ_per_m2": 338, "expansion_along_the_normal_ang": 0.09, "volume_for_each_site_ang3": 15.37}, "perfect_crystal_r2SCAN": {"space_group": "Fm-3m (225)", "unstrained_cell_to_which_the_indices_refer": {"a_ang": 3.942, "b_ang": 3.942, "c_ang": 3.942, "alpha": 90.0, "beta": 90.0, "gamma": 90.0}, "bulk_modulus_at_fixed_shape_and_sites_GPa": 271}, "structures_r2SCAN": {"about": "The atoms are those nearest the guest, in Å from it, with z along the fault's normal.", "cell_ang": [[8.361, -4.827, 0.0], [0.0, 9.655, 0.0], [-0.167, 1.513, 22.847]], "at_a_height_of_-1.17_ang": ["In 0.000 0.000 0.000", "Pt 1.273 -0.910 2.306", "Pt -0.151 1.555 2.309", "Pt -1.386 2.422 -0.040", "Pt 1.406 -2.413 -0.044", "Pt -1.390 -2.430 -0.052", "Pt -2.800 0.007 -0.050", "Pt 1.422 2.432 -0.045", "Pt 2.821 0.013 -0.048", "Pt -1.383 -0.801 -2.341", "Pt 0.013 1.614 -2.336", "Pt 1.407 -0.800 -2.337", "Pt -1.563 -0.905 2.295", "Pt 2.629 1.516 2.293", "Pt -2.781 1.619 -2.350", "Pt 0.013 -3.222 -2.351", "Pt 2.805 1.619 -2.349", "Pt -2.940 1.512 2.293", "Pt -0.159 -3.305 2.292", "Pt -0.153 -0.091 4.587", "Pt 1.236 3.941 2.295", "Pt 4.031 -0.903 2.294", "Pt -4.162 -2.406 -0.058", "Pt -1.558 3.936 2.295", "Pt 2.632 -3.319 2.293", "Pt -4.170 2.423 -0.054", "Pt 0.015 -4.826 -0.052", "Pt -2.769 -3.211 -2.359", "Pt -1.381 4.020 -2.355", "Pt 2.793 -3.208 -2.356"], "at_the_reference": ["In 0.000 0.000 0.000", "Pt 1.397 2.421 0.003", "Pt 2.795 -0.001 0.001", "Pt -1.398 2.421 0.003", "Pt -2.796 -0.001 0.002", "Pt -1.398 -2.423 0.001", "Pt 1.397 -2.422 0.001", "Pt 0.000 1.615 -2.286", "Pt 1.400 -0.809 -2.287", "Pt -1.400 -0.809 -2.286", "Pt 1.399 0.806 2.289", "Pt -1.400 0.806 2.289", "Pt 0.000 -1.617 2.288", "Pt 2.793 1.613 -2.278", "Pt -2.794 1.613 -2.278", "Pt 0.000 -3.227 -2.279", "Pt 2.794 -1.614 2.281", "Pt 0.000 3.226 2.282", "Pt -2.795 -1.614 2.281", "Pt -1.396 4.017 -2.280", "Pt 2.781 3.217 2.282", "Pt 4.177 -0.801 -2.280", "Pt 4.180 2.413 0.002", "Pt -2.782 -3.218 -2.279", "Pt 2.782 -3.218 -2.279", "Pt -4.176 0.801 2.282", "Pt -2.781 3.217 2.282", "Pt 0.000 1.609 4.551", "Pt 1.394 0.805 -4.551", "Pt -1.394 -0.806 4.550"]}, "run_times": ["r²SCAN relaxation of the perfect crystal, in the DFT code (1 atoms): 16 s on 8 vCPUs (AMD EPYC).", "r²SCAN single points of the perfect crystal, in the DFT code (10 atoms): 279 s on 8 vCPUs (AMD EPYC).", "r²SCAN relaxations and single points along a slip, in the DFT code, 2 runs (10 atoms): 552 to 7,448 s each on 16 vCPUs (Intel Xeon, Intel Xeon 6975P-C).", "a search of a guest's sites and forms on the learned potential PET-MAD (120 atoms): 44 s on 16 vCPUs (Intel Xeon).", "r²SCAN runs of the wide cell without a guest, in the DFT code, 2 runs (120 atoms): 360 to 2,115 s each on 16 vCPUs (Intel Xeon 6975P-C).", "r²SCAN relaxation and single point of a guest at one site, in the DFT code, 5 runs (120 atoms): 87 to 89 s each on one H100.", "PBEsol search for the perfect crystal's volume, in the DFT code (1 atoms): 5 s on 8 vCPUs (AMD EPYC).", "PBEsol single points on r²SCAN's structures, in the DFT code, 3 runs (120 atoms): 852 to 1,772 s each on 16 vCPUs (Intel Xeon, Intel Xeon 6975P-C).", "RPBE search for the perfect crystal's volume, in the DFT code (1 atoms): 5 s on 8 vCPUs (AMD EPYC).", "RPBE single points on r²SCAN's structures, in the DFT code, 3 runs (120 atoms): 878 to 1,105 s each on 16 vCPUs (AMD EPYC 9755, Intel Xeon 6975P-C)."]}